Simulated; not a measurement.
{"series": "incorporation of an adatom, as the dopant changes (its sublattice: cation sites; crystal: AlN; face: (11-20); cover: none)", "what_changes": "the dopant", "about": "These values are gathered from the members' own records, and the series may have further members that aren't given here. A pair of members is compared in the methods that have both. The methods disagree on it if two put it in opposite orders, each by more than any stated margin, and it's otherwise too close to tell if one is within that margin. Signs are counted likewise. A percentage is null where the mean size is within the margin. Agreement between methods doesn't show that they're right.", "quantities": [{"quantity": "the incorporation energy, in eV", "methods_and_checks": ["Plane-wave PAW DFT on slabs in the DFT code, with no zero-point terms. A learned potential proposed the structures, r²SCAN+rVV10 converged them, and any other method is a single point on those. This sort of energy hasn't been checked against measurements. RPBE has no dispersion term, so can put a state that dispersion binds, as it does a large adsorbed molecule, far too high. The methods' agreement is therefore also counted without it."], "members": [{"member": "Be", "r²SCAN+rVV10": -0.5, "HSE06-D3(BJ)": -0.56, "rev-vdW-DF2": -0.61, "RPBE": -0.65, "ωB97M-V": -0.56}, {"member": "Ga", "note": "Its own record lists a doubt.", "r²SCAN+rVV10": 1.74, "HSE06-D3(BJ)": 1.72, "rev-vdW-DF2": 1.73, "RPBE": 1.74}, {"member": "Ge", "r²SCAN+rVV10": 1.18, "HSE06-D3(BJ)": 1.12, "rev-vdW-DF2": 1.14, "RPBE": 1.15, "ωB97M-V": 1.2}, {"member": "In", "r²SCAN+rVV10": 2.72, "HSE06-D3(BJ)": 2.76, "rev-vdW-DF2": 2.66, "RPBE": 2.73}, {"member": "Mg", "r²SCAN+rVV10": 0.6, "HSE06-D3(BJ)": 0.64, "rev-vdW-DF2": 0.57, "RPBE": 0.52, "ωB97M-V": 0.54}, {"member": "Sc", "note": "Its own record lists a doubt.", "r²SCAN+rVV10": -1.31, "HSE06-D3(BJ)": -1.32, "rev-vdW-DF2": -1.44, "RPBE": -1.48}, {"member": "Si", "note": "Its own record lists a doubt.", "r²SCAN+rVV10": -0.43, "HSE06-D3(BJ)": -0.51, "rev-vdW-DF2": -0.43, "RPBE": -0.41, "ωB97M-V": -0.42}, {"member": "Zn", "r²SCAN+rVV10": 1.93, "HSE06-D3(BJ)": 1.95, "rev-vdW-DF2": 1.9, "RPBE": 1.97, "ωB97M-V": 1.87}], "agreement": {"margin": 0.03, "all methods but RPBE": {"on_each_member's_sign": {"agree": 8, "disagree": 0}, "on_each_pair's_order": {"agree": 28, "disagree": 0}}, "all methods": {"on_each_member's_sign": {"agree": 8, "disagree": 0}, "on_each_pair's_order": {"agree": 28, "disagree": 0}}, "HSE06-D3(BJ) against r²SCAN+rVV10": {"on_each_member's_sign": {"agree": 8, "disagree": 0}, "on_each_pair's_order": {"agree": 28, "disagree": 0}, "mean_difference": -0.0163, "mean_absolute_difference_as_percent_of_the_mean_size": 3.2, "mean_absolute_difference_in_changes_between_members_as_percent_of_their_mean_size": 3.4}, "rev-vdW-DF2 against r²SCAN+rVV10": {"on_each_member's_sign": {"agree": 8, "disagree": 0}, "on_each_pair's_order": {"agree": 28, "disagree": 0}, "mean_difference": -0.0513, "mean_absolute_difference_as_percent_of_the_mean_size": 3.9, "mean_absolute_difference_in_changes_between_members_as_percent_of_their_mean_size": 3.2}, "ωB97M-V against r²SCAN+rVV10": {"on_each_member's_sign": {"agree": 5, "disagree": 0}, "on_each_pair's_order": {"agree": 10, "disagree": 0}, "mean_difference": -0.03, "mean_absolute_difference_as_percent_of_the_mean_size": 4.5, "mean_absolute_difference_in_changes_between_members_as_percent_of_their_mean_size": 3.6}, "RPBE against r²SCAN+rVV10": {"on_each_member's_sign": {"agree": 8, "disagree": 0}, "on_each_pair's_order": {"agree": 28, "disagree": 0}, "mean_difference": -0.045, "mean_absolute_difference_as_percent_of_the_mean_size": 4.8, "mean_absolute_difference_in_changes_between_members_as_percent_of_their_mean_size": 5.5}}}]}